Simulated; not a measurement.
{"formula": "Y2ScSbO7", "space_group": "Imma", "property": "elastic stiffness", "method": {"name": "r²SCAN, from the stresses under strains of about 1% with the atoms relaxed, at 0 K", "program": "dft", "known_error": "In our tests of r²SCAN on semiconductors and insulators without moments, the bulk modulus was typically 6% from the measured one (167 crystals), and the shear modulus 4%, mostly too high (57)."}, "notes": ["The constants are the independent ones, in Voigt's notation, with x along a and y in the plane of a and b.", "The first three moduli are a polycrystal's, as Hill's means of Reuss's and Voigt's bounds, and they give the sound speeds and the Debye temperature. The hydrostatic bulk modulus is a single crystal's, in the limit of zero pressure. The minimum conductivity is Cahill's estimate of what vibrations alone would carry in the same solid fully disordered, at high temperature, and isn't the crystal's.", "An elastically stable crystal can still have unstable vibrations.", "The values leave out spin–orbit coupling.", "The remaining notes are on the crystal's structure and ground state.", "The gap in r²SCAN is typically 20 to 30% too narrow, by our tests."], "values": {"bulk_modulus_GPa": 180, "shear_modulus_GPa": 103, "young_modulus_GPa": 259, "poisson_ratio": 0.26, "elastically_stable": true, "elastic_constants_GPa": {"C11": 296, "C12": 119, "C13": 101, "C22": 333, "C23": 117, "C33": 322, "C44": 104, "C55": 94.3, "C66": 112}, "density_g_per_cm3": 5.47, "hydrostatic_bulk_modulus_GPa": 179, "bulk_modulus_bounds_GPa": [179, 180], "shear_modulus_bounds_GPa": [103, 103], "universal_anisotropy_index": 0.03, "bulk_over_shear_modulus": 1.75, "young_moduli_along_x_y_z_GPa": [241, 265, 267], "linear_compressibilities_along_x_y_z_per_TPa": [2.11, 1.6, 1.87], "longitudinal_sound_speed_km_per_s": 7.61, "transverse_sound_speed_km_per_s": 4.34, "mean_sound_speed_km_per_s": 4.82, "debye_temperature_K": 617, "minimum_lattice_thermal_conductivity_W_per_m_K": 1.7}, "structure": {"cell": {"a": 7.274, "b": 7.374, "c": 10.327}, "sites": [["Y", "4a", 0, 0, 0], ["Y", "4c", 0.25, 0.25, 0.25], ["Sc", "4d", 0.25, 0.25, 0.75], ["Sb", "4b", 0, 0, 0.5], ["O", "4e", 0, 0.25, 0.1293], ["O", "4e", 0, 0.25, 0.4281], ["O", "4e", 0, 0.25, 0.8495], ["O", "16j", 0.2006, 0.0291, 0.6255]], "relaxed_in": "r²SCAN", "starting_structure": "a guess, made by putting other elements into another crystal's structure, and relaxing or resizing it with learned potentials"}, "ground_state": {"method": "r²SCAN", "program": "dft", "energy_above_hull_meV_per_atom": 0, "magnetic_order": "none"}, "run_times": {"this_property": ["r²SCAN relaxation in a fixed cell for the elastic constants, 6 runs (22 atoms, 4×4×4 k-mesh): from 13 s (3 steps) to 17 s (4 steps) on 16 vCPUs (AMD EPYC), summing to 92 s."]}}